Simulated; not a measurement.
{"formula": "AuAlCr4S8", "space_group": "F-43m", "property": "altermagnetism and spin splitting", "method": {"name": "r²SCAN", "program": "dft", "known_error": "Its classing of a given order agreed with a second analysis for all 137 antiferromagnets in our tests, so it is as sure as the calculated order and structure."}, "notes": ["In the calculated order, spins are parallel out to 3.48 Å, and opposed in 2/3 of the Cr–Cr pairs at 3.63 Å. The real crystal's pattern can be another.", "The values leave out spin–orbit coupling.", "The remaining notes are on the crystal's structure and ground state.", "r²SCAN can choose the wrong magnetic order, or give one to a crystal that really has none."], "caution": "The crystal's structure or ground state is in some doubt; see the notes after the results.", "values": {"is_altermagnet": false, "largest_spin_moment_within_a_sphere_μB": 2.74, "best_other_order_less_best_altermagnet_meV_per_magnetic_atom": -46}, "structure": {"cell": {"a": 10.063}, "sites": [["Au", "4a", 0, 0, 0], ["Al", "4c", 0.25, 0.25, 0.25], ["Cr", "16e", 0.6276, 0.6276, 0.6276], ["S", "16e", 0.3817, 0.3817, 0.3817], ["S", "16e", 0.8614, 0.8614, 0.8614]], "relaxed_in": "r²SCAN", "starting_structure": "a guess, made by putting other elements into another crystal's structure, and relaxing or resizing it with learned potentials"}, "ground_state": {"method": "r²SCAN", "program": "dft", "energy_above_hull_meV_per_atom": 12, "magnetic_order": "antiferromagnetic"}, "notes_on_the_results": {"notes": ["It isn't an altermagnet, since a translation takes one spin's atoms to the other's, which makes the two spins' bands the same at every k-point. Of the orders that were searched, the best altermagnet lies 46 meV per Cr higher. That compares the best order of each sort on the structure and k-points of the search's rougher runs, and so leaves out what each gains by relaxing.", "The remaining notes are on the crystal's structure and ground state.", "In its magnetic order, a distortion strains the crystal by up to 0.3%, which is averaged out in the structure that is given.", "Without a U, the gap in r²SCAN of a compound with moments on an open d shell can be several times too narrow."]}}